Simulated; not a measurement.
{"series": "Tensile strength of grain boundaries of Au (fcc) with Bi", "what_changes": "the boundary, and with it the coverage", "about": "These values are gathered from the members' own records, and the series may have further members that aren't given here. A pair of members is compared in the methods that have both. The methods disagree on it if two put it in opposite orders, each by more than any stated margin, and it's otherwise too close to tell if one is within that margin. Signs are counted likewise. A percentage is null where the mean size is within the margin. Agreement between methods doesn't show that they're right.", "quantities": [{"quantity": "the ideal tensile strength, in GPa", "methods_and_checks": ["Plane-wave PAW DFT in VASP 6.6.1 (our patched build, which its runs name), at 0 K, without vibrations or spin–orbit coupling. A periodic bicrystal is stretched along its boundaries' normal, with its width held at the bulk's and no shear strain, and its atoms are relaxed at each step. The strength is the highest normal stress on that path. r²SCAN, PBEsol and RPBE each have a path of their own, on their own lattice and with their own random shaking. The cell is too small for a crack or a dislocation to start locally, so this is an ideal strength, far above a real one. In our tests, other shaking and a finer k-mesh changed 15 strengths of six boundaries by a median 2%, but one by over 10% (Cu with Bi), and moved Cu's stresses before the peak by up to 9% of its strength, and Al's by about 5%. Merely rerunning an Ir boundary that rearranges changed its strength by up to 12%. Doubling the cell's narrow side lowered the strength of Mo's Σ5 (310) by 11%, and made the Σ3 (111) of Mo and W give way sooner too, but didn't change that of NiAl's Σ5 (310). A second code, our DFT code, with the unstretched cell's height and shear relaxed, gave seven r²SCAN strengths from 5% lower to 0.5% higher. This sort passed its lab check, of the sign of a guest's effect in metals, but with no margin. By the median of two or three boundaries, r²SCAN had the right sign for 36 of 37 pairs of guest and metal that mechanical tests find embrittled, and for 4 of 6 that they find strengthened. Three of those six changes are within 2% of zero, and it wrongly has Th weaken Ir by about 30%. Two more pairs had too few values. Most of the measurements are loose, and the strengths' sizes are unchecked."], "members": [{"member": "Σ7 (321)[-111] symmetric tilt boundary, at 3.1 atoms per nm²", "note": "In r²SCAN, PBEsol and RPBE, the boundary with Bi left its starting form before its highest stress, as neighbours slid by over 1 Å, so that is a rearranged structure's.", "r²SCAN": 6.9, "PBEsol": 10.0, "RPBE": 5.5}, {"member": "Σ9 (221)[1-10] symmetric tilt boundary, at 2.0 atoms per nm²", "note": "At its highest point in r²SCAN the fixed cell also bears a shear stress, of up to 9% of its strength, so grains that were free to slide might give another value. In r²SCAN, the boundary with Bi has a step that didn't converge, so its highest stress is less sure. In r²SCAN and RPBE, the boundary with Bi gave way in part before its highest stress, so that is a rearranged structure's, and may depend much on the steps and the shaking.", "r²SCAN": 7.3, "PBEsol": 9.7, "RPBE": 4.6}], "agreement": {"margin": 0.5, "all methods": {"on_each_member's_sign": {"agree": 2, "disagree": 0}, "on_each_pair's_order": {"agree": 0, "disagree": 0, "too_close_to_tell": 1}}, "PBEsol against r²SCAN": {"on_each_member's_sign": {"agree": 2, "disagree": 0}, "on_each_pair's_order": {"agree": 0, "disagree": 0, "too_close_to_tell": 1}, "mean_difference": 2.75, "mean_absolute_difference_as_percent_of_the_mean_size": 38.7, "mean_absolute_difference_in_changes_between_members_as_percent_of_their_mean_size": null}, "RPBE against r²SCAN": {"on_each_member's_sign": {"agree": 2, "disagree": 0}, "on_each_pair's_order": {"agree": 0, "disagree": 0, "too_close_to_tell": 1}, "mean_difference": -2.05, "mean_absolute_difference_as_percent_of_the_mean_size": 28.9, "mean_absolute_difference_in_changes_between_members_as_percent_of_their_mean_size": null}}}, {"quantity": "its change from that of the clean boundary, in per cent", "methods_and_checks": ["Plane-wave PAW DFT in VASP 6.6.1 (our patched build, which its runs name), at 0 K, without vibrations or spin–orbit coupling. A periodic bicrystal is stretched along its boundaries' normal, with its width held at the bulk's and no shear strain, and its atoms are relaxed at each step. The strength is the highest normal stress on that path. r²SCAN, PBEsol and RPBE each have a path of their own, on their own lattice and with their own random shaking. The cell is too small for a crack or a dislocation to start locally, so this is an ideal strength, far above a real one. In our tests, other shaking and a finer k-mesh changed 15 strengths of six boundaries by a median 2%, but one by over 10% (Cu with Bi), and moved Cu's stresses before the peak by up to 9% of its strength, and Al's by about 5%. Merely rerunning an Ir boundary that rearranges changed its strength by up to 12%. Doubling the cell's narrow side lowered the strength of Mo's Σ5 (310) by 11%, and made the Σ3 (111) of Mo and W give way sooner too, but didn't change that of NiAl's Σ5 (310). A second code, our DFT code, with the unstretched cell's height and shear relaxed, gave seven r²SCAN strengths from 5% lower to 0.5% higher. This sort passed its lab check, of the sign of a guest's effect in metals, but with no margin. By the median of two or three boundaries, r²SCAN had the right sign for 36 of 37 pairs of guest and metal that mechanical tests find embrittled, and for 4 of 6 that they find strengthened. Three of those six changes are within 2% of zero, and it wrongly has Th weaken Ir by about 30%. Two more pairs had too few values. Most of the measurements are loose, and the strengths' sizes are unchecked."], "members": [{"member": "Σ7 (321)[-111] symmetric tilt boundary, at 3.1 atoms per nm²", "note": "In r²SCAN, PBEsol and RPBE, the boundary with Bi left its starting form before its highest stress, as neighbours slid by over 1 Å, so that is a rearranged structure's.", "r²SCAN": -33.6, "PBEsol": -22.2, "RPBE": -23.1}, {"member": "Σ9 (221)[1-10] symmetric tilt boundary, at 2.0 atoms per nm²", "note": "At its highest point in r²SCAN the fixed cell also bears a shear stress, of up to 9% of its strength, so grains that were free to slide might give another value. In r²SCAN, the boundary with Bi has a step that didn't converge, so its highest stress is less sure. In r²SCAN and RPBE, the boundary with Bi gave way in part before its highest stress, so that is a rearranged structure's, and may depend much on the steps and the shaking.", "r²SCAN": -12.0, "PBEsol": -30.7, "RPBE": -19.0}], "agreement": {"margin": 10.0, "all methods": {"on_each_member's_sign": {"agree": 2, "disagree": 0}, "on_each_pair's_order": {"agree": 0, "disagree": 0, "too_close_to_tell": 1}}, "PBEsol against r²SCAN": {"on_each_member's_sign": {"agree": 2, "disagree": 0}, "on_each_pair's_order": {"agree": 0, "disagree": 0, "too_close_to_tell": 1}, "mean_difference": -3.65, "mean_absolute_difference_as_percent_of_the_mean_size": 66.0, "mean_absolute_difference_in_changes_between_members_as_percent_of_their_mean_size": 139.4}, "RPBE against r²SCAN": {"on_each_member's_sign": {"agree": 2, "disagree": 0}, "on_each_pair's_order": {"agree": 0, "disagree": 0, "too_close_to_tell": 1}, "mean_difference": 1.75, "mean_absolute_difference_as_percent_of_the_mean_size": 38.4, "mean_absolute_difference_in_changes_between_members_as_percent_of_their_mean_size": 81.0}}}]}